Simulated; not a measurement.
{"series": "Competing phases: Ruddlesden–Popper Caₙ₊₁ZrₙO₃ₙ₊₁, stress-free", "what_changes": "n", "about": "These values are gathered from the members' own records, and the series may have further members that aren't given here. A pair of members is compared in the methods that have both. The methods disagree on it if two put it in opposite orders, each by more than any stated margin, and it's otherwise too close to tell if one is within that margin. Signs are counted likewise. A percentage is null where the mean size is within the margin. Agreement between methods doesn't show that they're right.", "quantities": [{"quantity": "its energy over the compounds into which it could split, in meV per formula unit", "methods_and_checks": ["DFT in VASP at 0 K, in small ordered cells, from structures that the learned potential PET-MAD proposed. Each functional has its own relaxations, but for HSE06, which is on the r²SCAN+rVV10 structures. For such cells it has no check against measurements."], "members": [{"member": "1", "r²SCAN+rVV10": 302.7, "PBEsol": 218.6, "LDA": 286.6, "HSE06": 193.5}, {"member": "2", "r²SCAN+rVV10": 286.8, "PBEsol": 204.1, "LDA": 273.2, "HSE06": 177.1}, {"member": "3", "note": "It has no value, as its own record explains."}, {"member": "4", "r²SCAN+rVV10": 290.4, "PBEsol": 207.9, "LDA": 277.1, "HSE06": 189.8}], "agreement": {"margin": 1.5, "all methods": {"on_each_member's_sign": {"agree": 3, "disagree": 0}, "on_each_pair's_order": {"agree": 3, "disagree": 0}}, "PBEsol against r²SCAN+rVV10": {"on_each_member's_sign": {"agree": 3, "disagree": 0}, "on_each_pair's_order": {"agree": 3, "disagree": 0}, "mean_difference": -83.1, "mean_absolute_difference_as_percent_of_the_mean_size": 28.3, "mean_absolute_difference_in_changes_between_members_as_percent_of_their_mean_size": 10.1}, "LDA against r²SCAN+rVV10": {"on_each_member's_sign": {"agree": 3, "disagree": 0}, "on_each_pair's_order": {"agree": 3, "disagree": 0}, "mean_difference": -14.3, "mean_absolute_difference_as_percent_of_the_mean_size": 4.9, "mean_absolute_difference_in_changes_between_members_as_percent_of_their_mean_size": 17.6}, "HSE06 against r²SCAN+rVV10": {"on_each_member's_sign": {"agree": 3, "disagree": 0}, "on_each_pair's_order": {"agree": 3, "disagree": 0}, "mean_difference": -106.0, "mean_absolute_difference_as_percent_of_the_mean_size": 36.3, "mean_absolute_difference_in_changes_between_members_as_percent_of_their_mean_size": 57.2}}}]}